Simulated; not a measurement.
{"property": "nucleation of a metal on a surface: a small cluster, flat against heaped", "metal": "Ir", "atoms": 2, "substrate": "Pt(111)", "series": ["Ir clusters on Pt(111), by the number of atoms", "Clusters of 2 atoms on Pt(111), by the metal", "Clusters of 2 Ir atoms, by the substrate"], "slab": "The slab was cut from the bulk crystal, and its lowest 32 atoms are held. Its cell has 64 atoms.", "method": "Plane-wave PAW DFT, with a dipole correction, a 3×3 k-mesh and 0.15 eV of Gaussian smearing, from which the energies are extrapolated to none. r²SCAN+rVV10 (cutoff 570 eV) chose the structures. RPBE (420 eV) and PBEsol (420 eV) relaxed those again wherever they give a value, with no wider search. Each of these has its own lattice constant. In the DFT code each final energy had a search for lower electronic states with collinear spins, which doesn't try every magnetic order. There is no spin–orbit, zero-point or thermal term, and no vibrations were calculated. The free atom is in each method's lowest state, which needn't be the real atom's.", "search": "The learned potentials PET-MAD-S v1.6.0 and PET-OMat-S v1.0.0 (with D3) relaxed 200 random, grown and altered starts, and any that split or came within 4.3 Å of its periodic image was dropped. r²SCAN+rVV10 at 450 eV on a 2×2 k-mesh shifted off Γ began to relax 6 of their low structures, and went on with 5, of which 3 had the full settings. A potential also chose some of the relaxations' steps, but every structure here ends on DFT's own forces (at most 0.06 eV/Å, or 0.08 in the other relaxed methods).", "definitions": "A cluster is heaped if an atom sits on top of others, or stands over 1.2 Å above one and clearly further from the slab, so an upright one counts. Any other is called flat, and can be tilted, puckered or even three-dimensional. Either may be a saddle. One under which a bond of the slab has parted counts apart, as reacted. Reactions, alloying and defects weren't searched for. But for their difference, the energies are of the lower of flat and heaped, and a positive binding is a gain.", "known_errors": "This method missed our own marks against measurements. In r²SCAN+rVV10, dimers' binding on metals had a median error of 47% (0.09 eV; always guessing the measured median gives 34%), too strong in 6 of 14, with the right sign in 10 of 11 changes over 0.1 eV. Lone atoms' binding, nearly all on metals, had a median error of 26% (0.53 eV; always guessing the measured median gives 15%), too strong in 21 of 26, with the right sign in 48 of 62 changes over 0.1 eV. Whether the flat cluster of six is the lower gave the observed wetting in 50 of 59 pairs, and wrongly said 'wets' in 9 and 'does not wet' in 0, while guessing that metals alone are wetted gets 50. No nitride, silica or passivated face was among these. A search of twice the effort from another seed, on 25 random pairs of this sort, ended over 0.1 eV lower for 8 of 129 structures and as much higher for 1 (by at most 1.2 eV, or 11% of that one's binding against free atoms). It found 6 forms that the first hadn't, and missed 3. With a denser mesh (and a metal one layer thicker) or a wider sheet, the binding per atom of 12 clusters of four against free atoms moved by at most 0.09 eV (2%). Heaped less flat moved by at most 0.11 eV (10% of its mean size), but for one case whose new search missed the lowest heap, by 2.0 eV.", "doubts": ["Some of these results are doubtful; see the notes after them."], "energies_eV": {"heaped less flat, for the whole cluster (positive if flat is lower)": {"r²SCAN+rVV10": 2.14, "RPBE": 1.54, "PBEsol": 2.12}, "binding per atom, against lone adatoms": {"r²SCAN+rVV10": 0.49, "RPBE": 0.44, "PBEsol": 0.6}, "binding of the last atom, against a lone adatom": {"r²SCAN+rVV10": 0.98, "RPBE": 0.88, "PBEsol": 1.21}, "energy per atom over the bulk metal": {"r²SCAN+rVV10": 2.05, "RPBE": 1.78, "PBEsol": 2.19}, "binding per atom, against free atoms": {"r²SCAN+rVV10": 5.52, "RPBE": 4.75, "PBEsol": 6.18}}, "agreement_on_the_sign": {"heaped less flat, for the whole cluster (positive if flat is lower)": "all 3 methods agree", "binding per atom, against lone adatoms": "all 3 methods agree"}, "structures_in_r²SCAN+rVV10": {"surface_cell_ang": [[11.1, 0.0], [5.55, 9.62]], "flat": {"shape": "a line", "raised_atoms": 0, "distances_between_neighbours_ang": [2.37], "each_atom's_nearest_in_the_slab_ang": ["Pt 2.49, Pt 2.54, Pt 2.60", "Pt 2.49, Pt 2.54, Pt 2.60"], "heights_over_the_clean_slab's_highest_atom_but_H_ang": [1.87, 1.87], "largest_move_of_a_slab_atom_but_H_ang": 0.25, "bader_charge_e": 0.18, "atoms'_Hirshfeld_moments_muB": [1.0, 1.0], "moment_of_the_cell_muB": 3.9, "work_function_eV": 5.22, "binding_within_the_cluster_lifted_off_and_frozen_eV": 3.78, "binding_of_that_frozen_cluster_to_the_slab_eV": 7.27, "distance_to_its_periodic_image_ang": 8.7, "atoms_from_its_middle_ang": ["Ir 0.59 -1.02 0.00", "Ir -0.59 1.02 0.00"], "nearest_slab_atoms_ang": ["Pt -2.15 0.37 -1.82", "Pt -0.76 -2.04 -1.82", "Pt 0.98 0.56 -1.95", "Pt 2.25 -2.00 -1.75", "Pt -0.61 2.95 -1.75"]}, "heaped": {"shape": "a line", "raised_atoms": 1, "distances_between_neighbours_ang": [2.23], "each_atom's_nearest_in_the_slab_ang": ["Pt 4.26", "Pt 2.45, Pt 2.46, Pt 2.48"], "heights_over_the_clean_slab's_highest_atom_but_H_ang": [3.99, 1.77], "largest_move_of_a_slab_atom_but_H_ang": 0.19, "bader_charge_e": 0.17, "atoms'_Hirshfeld_moments_muB": [1.6, 0.5], "moment_of_the_cell_muB": 4.1, "work_function_eV": 5.2, "binding_within_the_cluster_lifted_off_and_frozen_eV": 4.08, "binding_of_that_frozen_cluster_to_the_slab_eV": 4.83, "distance_to_its_periodic_image_ang": 11.1, "atoms_from_its_middle_ang": ["Ir 0.10 0.01 1.11", "Ir -0.10 -0.01 -1.11"], "nearest_slab_atoms_ang": ["Pt -1.62 -0.91 -2.81", "Pt -0.07 1.77 -2.82", "Pt 1.46 -0.89 -2.82"]}}, "lone_adatom": {"binding_against_the_free_atom_eV": {"r²SCAN+rVV10": 5.04, "RPBE": 4.31, "PBEsol": 5.58}, "in_r²SCAN+rVV10": {"each_atom's_nearest_in_the_slab_ang": ["Pt 2.43, Pt 2.43, Pt 2.43"], "heights_over_the_clean_slab's_highest_atom_but_H_ang": [1.67], "largest_move_of_a_slab_atom_but_H_ang": 0.25, "bader_charge_e": 0.13, "atoms'_Hirshfeld_moments_muB": [1.4], "moment_of_the_cell_muB": 8.5, "work_function_eV": 5.34}}, "free_atom's_unpaired_electrons": {"r²SCAN+rVV10": 3.0, "RPBE": 3.0, "PBEsol": 3.0}, "bulk_metal_cohesive_energy_eV": {"r²SCAN+rVV10": 7.58, "RPBE": 6.53, "PBEsol": 8.38}, "clean_slab_in_r²SCAN+rVV10": {"work_function_eV": 5.83}, "notes_on_the_results": {"doubts": ["Under the lone adatom, the slab's own moment changed by +7 μB in r²SCAN+rVV10.", "The program questioned the state or energy of the flat cluster in r²SCAN+rVV10 (unconfirmed_state) and the clean slab in r²SCAN+rVV10 (unconfirmed_nonmagnetic_state)."]}, "run_times": ["search for a cluster's structures on the learned potential PET-MAD-S v1.6.0, 2 runs (65 to 66 atoms): 158 to 167 s each on 8 vCPUs (AMD EPYC, Intel Xeon).", "search for a cluster's structures on the learned potential PET-OMat-S v1.0.0, 2 runs (65 to 66 atoms): 48 to 132 s each on 8 vCPUs (Intel Xeon).", "r²SCAN+rVV10 points of a first look at a cluster (first steps chosen on PET-MAD-S v1.6.0, corrected to them), in the DFT code, 6 runs (65 to 66 atoms): 408 to 1,147 s each on 8 vCPUs (AMD EPYC, Intel Xeon).", "r²SCAN+rVV10 points of a first look at a cluster (first steps chosen on PET-OMat-S v1.0.0, corrected to them), in the DFT code, 4 runs (65 to 66 atoms): 481 to 1,240 s each on 8 vCPUs (Intel Xeon).", "r²SCAN+rVV10 points that relax a cluster (first steps chosen on PET-OMat-S v1.0.0, corrected to them), in the DFT code, 2 runs (65 to 66 atoms): 209 to 335 s each on 8 vCPUs (Intel Xeon).", "r²SCAN+rVV10 points that relax a cluster, with the search for lower states (first steps chosen on PET-MAD-S v1.6.0, corrected to them), in the DFT code, 4 runs (65 to 66 atoms): 1,544 to 4,000 s each on 16 vCPUs (AMD EPYC, Intel Xeon).", "RPBE points that relax a cluster, with the search for lower states (first steps chosen on PET-MAD-S v1.6.0, corrected to them), in the DFT code, 3 runs (65 to 66 atoms): 353 to 996 s each on 16 vCPUs (AMD EPYC, Intel Xeon).", "PBEsol points that relax a cluster, with the search for lower states (first steps chosen on PET-MAD-S v1.6.0, corrected to them), in the DFT code, 3 runs (65 to 66 atoms): 323 to 599 s each on 16 vCPUs (AMD EPYC).", "r²SCAN+rVV10 single points of a cluster lifted off its slab, with the search for lower states, in the DFT code, 2 runs (2 atoms): 63 to 386 s each on 8 vCPUs (AMD EPYC, Intel Xeon).", "r²SCAN+rVV10 relaxation of a bulk metal in the DFT code, 2 runs (1 atoms): 10 to 12 s each on 8 vCPUs (AMD EPYC).", "r²SCAN+rVV10 relaxation of a clean slab (64 atoms): 1,305 s on 16 vCPUs (AMD EPYC).", "test of whether clusters break a slab's bonds, on the learned potential PET-MAD-S v1.6.0 (68 atoms): 199 s on 4 vCPUs (AMD EPYC).", "test of whether clusters break a slab's bonds, on the learned potential PET-OMat-S v1.0.0 (68 atoms): 131 s on 4 vCPUs (AMD EPYC).", "RPBE relaxation of a bulk metal in the DFT code, 2 runs (1 atoms): 8 to 9 s each on 8 vCPUs (AMD EPYC).", "RPBE relaxation of a clean slab, 2 runs (64 atoms): 14 to 230 s each on 16 vCPUs (AMD EPYC).", "PBEsol relaxation of a bulk metal in the DFT code, 2 runs (1 atoms): 7 to 8 s each on 8 vCPUs (AMD EPYC).", "PBEsol relaxation of a clean slab, 2 runs (64 atoms): 18 to 236 s each on 16 vCPUs (AMD EPYC).", "r²SCAN+rVV10 single point of a clean slab, with the search for lower states, in the DFT code (64 atoms): 1,321 s on 16 vCPUs (AMD EPYC).", "r²SCAN+rVV10 states of a free atom in the DFT code (1 atoms): 242 s on 8 vCPUs (AMD EPYC).", "RPBE single point of a clean slab, with the search for lower states, in the DFT code (64 atoms): 271 s on 16 vCPUs (AMD EPYC).", "RPBE states of a free atom in the DFT code (1 atoms): 49 s on 8 vCPUs (AMD EPYC).", "PBEsol single point of a clean slab, with the search for lower states, in the DFT code (64 atoms): 246 s on 16 vCPUs (AMD EPYC).", "PBEsol states of a free atom in the DFT code (1 atoms): 30 s on 8 vCPUs (AMD EPYC)."]}